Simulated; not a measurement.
{"material": "P6₃/mmc Cd(10-10) on P6₃mc ZnO(10-10)", "family": "metals on semiconductors and insulators", "design": {"substrate": "ZnO", "film": "Cd", "fit": 1}, "method": "One abrupt interface between two stoichiometric slabs in vacuum, at 0 K, with the film strained to the substrate. Indices are on the axes of each space group's standard setting. Each crystal was relaxed beforehand in r²SCAN+rVV10 in VASP. The learned potential PET-MAD ranked its faces and endings, and with D3 chose the arrangement, and but for magnetic metals and some other magnets set the film's thinning and inner displacements and each slab's far face, which DFT holds as they are. r²SCAN+rVV10 in our DFT code (PAW, 480 eV, dipole correction) relaxed up to 6 Å on each side of the interface, and the same atoms of each slab alone, for up to three pairs of endings. The values are those of the pair with the highest work of separation less the cost of its two cuts, which is the potential's less what the bare slabs gain in DFT. Band edges are those of the unstrained bulk crystals in HSE06, plus any spin–orbit shift from r²SCAN in VASP, lined up by the atoms' potentials in each slab's middle, and followed to the interface along any field there.", "check_against_measurements": {"summary": "The barriers were compared with published measurements on 249 pairs, whatever face was measured and with a pair's two barriers related by its measured gap, and were 0.45 eV off for electrons and 0.53 for holes (root mean square), with the largest misses on wide gaps. Their differences between two substrates under one metal beat predicting none, though for electrons only narrowly without the gaps of over 5 eV, but those between two metals on one substrate didn't: they were 0.44 eV off against 0.38, though 70% of those measured at 0.2 eV or more had the right sign. The works were compared with those of 62 pairs, mostly from liquid drops on ceramics or glass and then raised by 28% (the median by which the solid metals' calculated surface energies exceed their liquids' measured surface tensions), and were 0.76 J/m² too high on average, most of all on nitrides, SiC and diamond, and their differences were worse than predicting none (1.04 against 0.54 J/m²). The dipole is unchecked. Where two metals' barriers were calculated to differ by 0.65 eV or more, the measured difference was typically a third of that, so a ranking of metals is the calculation's, and may not hold in real contacts. The 25 electron barriers that were calculated at 0.6 eV or less, with 1.5 eV or more for holes, were 0.5 eV too low on average. About a fifth of the library was added after this comparison: most of its magnets, ordered alloys and semimetals, every crystal of over 24 atoms, and those with Pr, Nd or a noble gas. Eleven electron barriers with those metals, seven of them Cr's, were then 0.77 eV off, or 0.43 without Cr on BN, which was 2.2 eV too low. Three more were stopped unfinished.", "properties": {"electron barrier": {"bar": "missed, with an error in a change of substrate of 0.63 eV, against a bar of 0.40 and 1.31 for predicting no change", "least_change_taken_as_resolved": "0.65 eV"}, "hole barrier": {"bar": "missed, with an error in a change of substrate of 0.80 eV, against a bar of 0.40 and 1.71 for predicting no change", "least_change_taken_as_resolved": "0.8 eV"}}, "failed": {"a barrier's change between two metals on one substrate": "an error of 0.44 eV, against a bar of 0.40 and 0.38 for predicting no change", "work of separation": "an error in a change of 1.04 J/m², against a bar of 0.45 and 0.54 for predicting no change"}}, "known_limit": "Against measurements of liquid metals on crystals with a gap, this method's works of separation did worse than predicting no change. They are those of ideal, clean faces, and can be many times the measured ones, above all on diamond, SiC and nitrides.", "warnings": ["Nothing tests how far the two crystals would react in time, or whether this interface could be grown. Other faces, endings or oxygen contents can give very different values."], "caution": "Some of these results are doubtful; see the notes after them.", "substrate": {"formula": "ZnO", "space_group": "P6_3mc", "lattice_lengths_A": [3.232, 3.232, 5.202], "face": "(10-10)", "cells_in_the_ending": 1, "outer_planes_before_relaxing": "ZnO, ZnO at 0.9 Å, ZnO at 2.8 Å", "on_the_relaxed_bare_face": "each element's outermost atom lies at a depth of 0.0 Å for O and 0.3 Å for Zn", "hse06_gap_eV": 2.52, "r2scan_rvv10_gap_without_spin_orbit_coupling_eV": 1.19, "spin_orbit_coupling_included": true, "bare_ionisation_energy_eV": 7.07, "bare_electron_affinity_eV": 4.55}, "film": {"formula": "Cd", "space_group": "P6_3/mmc", "lattice_lengths_A": [2.981, 2.981, 5.549], "face": "(10-10)", "cells_in_the_ending": 1, "outer_planes_before_relaxing": "Cd, Cd at 0.9 Å, Cd at 2.6 Å", "note": "The lattice lengths are the unstrained crystal's, and the bare levels the strained film's.", "bare_work_function_eV": 4.02}, "fit": "2 cells of Cd(10-10) on 2 of ZnO(10-10), with [1-21-3] along [1-21-3], in 33.6 Å² and 84 atoms; the film is strained by +4.6% and −2.8% in the plane and −1.2% along its normal", "values": {"electron_barrier_eV": 0.14, "hole_barrier_eV": 2.38, "work_of_separation_J_per_m2": 1.23, "shortest_distance_across_A": 2.25, "interface_dipole_eV": -0.68}, "standard_errors": {"electron_barrier_eV": 0.2, "hole_barrier_eV": 0.2, "interface_dipole_eV": 0.2}, "definitions": {"electron_barrier_eV": "The substrate's conduction edge less the Fermi level.", "hole_barrier_eV": "The Fermi level less the substrate's valence edge.", "work_of_separation_J_per_m2": "The energy to part the interface into two relaxed slabs, with the film still strained.", "shortest_distance_across_A": "The shortest distance between an atom of the substrate and one of the film.", "interface_dipole_eV": "How far joining raises the film's levels against the substrate's, from where a common vacuum level puts them.", "standard_errors": "Rough allowances for tied endings, a field in a slab, charge in r²SCAN's bands or a semimetal's gap on the k-mesh. They aren't statistical, and leave out the method's own error."}, "search": ["the learned potential PET-MAD, with D3's dispersion, relaxed 32 placings, and has a work of separation of 1.21 J/m² for this one", "ZnO ends, before relaxing and in one cell of its face, in ZnO, ZnO at 0.9 Å, ZnO at 2.8 Å", "Cd ends, before relaxing and in one cell of its face, in Cd, Cd at 0.9 Å, Cd at 2.6 Å"], "other_endings": [], "bonding": "shortest distance across 2.25 Å (Cd–O, the film's atom first); contacts within 1.17 times their covalent radii and 0.7 Å of both atoms' shortest: Cd–O 5.9 per nm² at 2.25–2.26 Å, Cd–Zn 11.9 per nm² at 2.82–3.06 Å", "structure": {"cell_A": [[3.232, 5.202, 0.0], [-3.232, 5.202, 0.0], [0.0, 0.0, 48.0]], "symbols": "Zn O Zn O Zn O Zn O Zn O Zn O Zn O Zn O Zn O Zn O Zn O Zn O Zn O Zn O Zn O Zn O Zn O Zn O Zn O Zn O Zn O Zn O Zn O Zn O Zn O Zn O Zn O Zn O Zn O Zn O Zn O Zn O Cd Cd Cd Cd Cd Cd Cd Cd Cd Cd Cd Cd Cd Cd Cd Cd Cd Cd Cd Cd", "substrate_atoms": 64, "positions_from_the_learned_potential_A": [[-1.62, 5.03, 7.56], [1.61, 3.22, 7.23], [-0.0, 7.81, 8.04], [-0.01, 5.85, 8.16], [-0.0, 5.19, 10.06], [-0.0, 8.44, 9.99], [1.62, 2.62, 10.91], [-1.62, 5.85, 10.94], [-1.62, 5.2, 12.8], [1.62, 3.23, 12.8], [-0.0, 7.8, 13.73], [-0.0, 5.83, 13.73], [-0.0, 5.2, 15.59], [-0.0, 8.43, 15.59], [1.62, 2.6, 16.53], [-1.62, 5.83, 16.53], [-1.62, 5.2, 18.39], [1.62, 3.23, 18.39], [-0.0, 7.8, 19.33], [-0.0, 5.83, 19.33], [-0.0, 5.2, 21.19], [-0.0, 8.43, 21.19], [1.62, 2.6, 22.13], [-1.62, 5.83, 22.13], [-1.62, 5.19, 23.97], [1.62, 3.22, 24.0], [-0.0, 2.58, 24.9], [0.0, 0.61, 24.91], [-0.01, 5.19, 26.76], [0.0, 8.42, 26.8], [-1.61, 7.8, 27.71], [-1.61, 5.84, 27.66], [1.61, 5.03, 7.56], [-1.62, 3.22, 7.23], [-0.0, 2.61, 8.04], [-0.01, 0.64, 8.16], [-0.0, 10.4, 10.06], [-0.0, 3.23, 9.99], [-1.62, 2.62, 10.91], [1.61, 5.85, 10.94], [1.62, 5.2, 12.8], [-1.62, 3.23, 12.8], [-0.0, 2.6, 13.73], [-0.0, 0.63, 13.73], [-0.0, 0.0, 15.59], [-0.0, 3.23, 15.59], [-1.62, 2.6, 16.53], [1.62, 5.83, 16.53], [1.62, 5.2, 18.39], [-1.62, 3.23, 18.39], [-0.0, 2.6, 19.33], [-0.0, 0.63, 19.33], [-0.0, 0.0, 21.19], [-0.0, 3.23, 21.19], [-1.62, 2.6, 22.13], [1.62, 5.83, 22.13], [1.62, 5.2, 23.98], [-1.62, 3.22, 24.0], [0.0, 7.79, 24.91], [-0.0, 5.82, 24.9], [-3.22, 5.2, 26.76], [-0.01, 3.21, 26.79], [1.61, 7.78, 27.72], [1.61, 5.82, 27.63], [0.74, 8.46, 40.77], [-0.87, 5.86, 40.27], [-0.05, 9.78, 38.16], [-1.66, 7.18, 37.48], [0.76, 8.48, 35.66], [-0.86, 5.88, 34.79], [-0.07, 9.71, 32.97], [-1.76, 7.09, 32.34], [0.1, 8.15, 30.28], [-1.67, 5.48, 29.86], [2.36, 5.86, 40.77], [0.75, 3.26, 40.27], [1.56, 7.18, 38.16], [-0.05, 4.57, 37.48], [2.37, 5.88, 35.66], [0.76, 3.28, 34.79], [1.68, 7.3, 32.93], [0.16, 4.8, 32.26], [1.68, 5.36, 29.82], [-0.13, 2.87, 30.1]], "relaxed_positions_A": [[-1.62, 5.03, 7.56], [1.61, 3.22, 7.23], [-0.0, 7.81, 8.04], [-0.01, 5.85, 8.16], [-0.0, 5.19, 10.06], [-0.0, 8.44, 9.99], [1.62, 2.62, 10.91], [-1.62, 5.85, 10.94], [-1.62, 5.2, 12.8], [1.62, 3.23, 12.8], [0.0, 7.8, 13.73], [0.0, 5.83, 13.73], [0.0, 5.2, 15.59], [0.0, 8.43, 15.59], [1.62, 2.6, 16.53], [-1.62, 5.83, 16.53], [-1.62, 5.2, 18.39], [1.62, 3.23, 18.39], [0.0, 7.8, 19.33], [0.0, 5.83, 19.33], [0.0, 5.2, 21.19], [0.0, 8.43, 21.19], [1.62, 2.6, 22.13], [-1.62, 5.83, 22.13], [-1.62, 5.19, 23.98], [1.62, 3.22, 24.0], [-0.0, 2.58, 24.91], [0.0, 0.62, 24.9], [-0.01, 5.2, 26.76], [0.0, 8.42, 26.8], [-1.62, 7.82, 27.73], [-1.61, 5.86, 27.66], [1.61, 5.03, 7.56], [-1.62, 3.22, 7.23], [-0.0, 2.61, 8.04], [-0.01, 0.64, 8.16], [-0.0, 10.4, 10.06], [-0.0, 3.23, 9.99], [-1.62, 2.62, 10.91], [1.61, 5.85, 10.94], [1.62, 5.2, 12.8], [-1.62, 3.23, 12.8], [0.0, 2.6, 13.73], [0.0, 0.63, 13.73], [0.0, 0.0, 15.59], [0.0, 3.23, 15.59], [-1.62, 2.6, 16.53], [1.62, 5.83, 16.53], [1.62, 5.2, 18.39], [-1.62, 3.23, 18.39], [0.0, 2.6, 19.33], [0.0, 0.63, 19.33], [0.0, 0.0, 21.19], [0.0, 3.23, 21.19], [-1.62, 2.6, 22.13], [1.62, 5.83, 22.13], [1.62, 5.2, 23.98], [-1.62, 3.22, 24.0], [-0.0, 7.79, 24.92], [-0.0, 5.82, 24.9], [-3.22, 5.21, 26.77], [-0.01, 3.22, 26.79], [1.61, 7.78, 27.73], [1.61, 5.82, 27.63], [0.77, 8.46, 40.78], [-0.83, 5.86, 40.29], [-0.02, 9.78, 38.18], [-1.63, 7.17, 37.5], [0.79, 8.48, 35.68], [-0.83, 5.88, 34.81], [-0.06, 9.75, 32.91], [-1.7, 7.16, 32.35], [0.11, 8.14, 30.24], [-1.67, 5.49, 29.87], [2.39, 5.86, 40.78], [0.78, 3.26, 40.29], [1.59, 7.17, 38.18], [-0.01, 4.57, 37.5], [2.41, 5.88, 35.68], [0.79, 3.28, 34.81], [1.66, 7.27, 32.91], [0.08, 4.73, 32.28], [1.67, 5.37, 29.84], [-0.1, 2.86, 30.08]], "largest_force_eV_per_A": 0.014}, "notes_on_the_results": {"warnings": ["The Fermi level has reached r²SCAN's own conduction band, whose carriers hold it back, so the barriers are less sure. The edges are read just behind the relaxed atoms.", "Alone, the slab of Cd has rearranged, moving an atom of Cd by 1.3 Å, much as in the joined cell. Its bare levels are that slab's, and the work is measured against it."]}, "run_times": ["structure search with the learned potential PET-MAD and D3 (84 atoms): 138 s on 16 vCPUs (AMD EPYC).", "r²SCAN+rVV10 potentials and edges of a bulk crystal in our DFT code (4 atoms): 4 s on 16 vCPUs (AMD EPYC).", "HSE06 band edges of a bulk crystal in our DFT code (4 atoms): 13 s on 16 vCPUs (Intel Xeon).", "r²SCAN+rVV10 relaxation of a slab in our DFT code, 3 runs (20 to 84 atoms): 44 to 360 s each on 16 vCPUs (Intel Xeon).", "r²SCAN+rVV10 single point of a slab in our DFT code, 3 runs (20 to 84 atoms): 51 to 179 s each on 16 vCPUs (Intel Xeon)."]}